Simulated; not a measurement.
{"subject": "Segregation of Si to the Σ9 (114)[1-10] symmetric tilt boundary of Ir (fcc)", "series": ["Guests at the Σ9 (114)[1-10] symmetric tilt boundary of Ir (fcc), in which the guest changes", "Si at the grain boundaries of Ir (fcc), in which the boundary changes", "Si at the Σ9 (114)[1-10] symmetric tilt boundary of fcc metals, in which the host changes"], "method": "Plane-wave PAW r²SCAN, at a cutoff of 570 eV, with no spin–orbit coupling, zero-point energy or entropy. The periodic cell has 200 sites and one guest for every 1.25 nm² of the boundary, 10.9 Å from its images. Its size is fixed, and its second boundary, whose atoms are held, is 11.6 Å away. The learned potential PET-MAD proposed forms at the boundary from 80 starts. r²SCAN relaxed 9 of those forms, mostly the likeliest to be lowest. The perfect crystal, in a cell of 108 sites, was searched likewise. The starts had the guest both on sites and in holes, and an atom that it replaces goes to the perfect crystal. A guest beside a vacancy wasn't tried, and a large one may lie lower there. Relaxations ran to 0.015 eV/Å, looser than the program's default, on 4 k-points with a Gaussian smearing of 0.25 eV. Each energy is a single point on 21 k-points, at a smearing of 0.15 eV, with a search for lower electronic states, extrapolated to no smearing. In those the program solves a few k-points and interpolates to the rest, which isn't its default, and the search's trials take a coarser mesh. The other cells' meshes are about as dense. The other methods are such single points on r²SCAN's lowest structures, scaled to their own volume of Ir: PBEsol (330 eV, lengths × 0.9959) and RPBE (330 eV, lengths × 1.011). Neighbours are an element's atoms up to 1.25 times as far as its nearest. A segregation energy is a form's energy less that of the guest's lowest form in the perfect crystal, so a negative one means that the boundary binds it. Whether the guest would dissolve or precipitate isn't tested.", "known_errors": "In our tests on 14 cases in metals, twice the area moved the lowest segregation energy by 0.04 eV on average (6% of the mean size, and at most 0.20 eV), and the change in the work of separation by 0.05 eV on average (5% of the mean size, and at most 0.39 eV). Harder searches on other potentials found a form over 0.05 eV lower, in the bulk or at the boundary, in none of 40 random cases, and on the faces in 1 of 40.", "lab_check": "This sort missed its lab check, of segregation energies in metals. Differences between guests' enthalpies in one metal were off by 0.43 eV, or 139% of their measured size. The median of three of our higher-energy boundaries stood for a polycrystal. Ours is the lowest site's energy at 0 K, while a measurement is made hot, and averages over many sites.", "clean_boundary": {"method": "r²SCAN", "crystal": "fcc", "sigma": 9, "disorientation_deg": 38.94, "energy_J_m2": 1.63, "excess_volume_A": 0.31, "work_of_separation_J_m2": 4.76, "roomiest_hole_radius_A": 2.07, "roomiest_hole_radius_in_the_bulk_A": 1.92, "repeat_in_coincidence_cells": 1, "found_by": "A search of 18,417 trials on interatomic potentials, ranked by the learned PET-MAD, varied the grains' slide, the boundary's number of atoms and its repeat, at the crystal's composition. r²SCAN relaxed the lowest candidates, and this is the lowest of those that ended soundly, or the simplest that ties with it. Another form lies within 3% of its energy."}, "in_the_perfect_crystal": [{"form": "in place of Ir", "r²SCAN": {"site_without_the_guest": {"neighbours": "12 Ir at a mean 2.72 Å", "Voronoi_volume_A3": 14.2}, "guest_to_neighbours_A": {"Ir": [2.7, 2.7, 2.7, 2.7, 2.7, 2.7, 2.7, 2.7, 2.7, 2.7, 2.7, 2.7]}, "guest_Voronoi_volume_A3": 13.9, "largest_move_of_the_host_A": 0.02, "guest_Bader_charge_e": 1.0}}], "at_the_boundary": [{"form": "in place of Ir, 0.5 Å from the plane", "such_places_per_nm2": 3.19, "r²SCAN": {"site_without_the_guest": {"neighbours": "11 Ir at a mean 2.72 Å", "Voronoi_volume_A3": 15.0}, "guest_off_that_site_A": 0.37, "guest_to_neighbours_A": {"Ir": [2.43, 2.44, 2.51, 2.51, 2.57, 2.58, 2.83, 2.84]}, "guest_Voronoi_volume_A3": 14.7, "largest_move_of_the_host_A": 0.14, "guest_Bader_charge_e": 1.28, "segregation_energy_eV": -0.89}}, {"form": "in place of Ir, 2.7 Å from the plane", "such_places_per_nm2": 3.19, "r²SCAN": {"site_without_the_guest": {"neighbours": "11 Ir at a mean 2.67 Å", "Voronoi_volume_A3": 14.2}, "guest_to_neighbours_A": {"Ir": [2.52, 2.52, 2.57, 2.6, 2.6, 2.61, 2.65, 2.65, 2.77, 2.77, 2.91]}, "guest_Voronoi_volume_A3": 13.7, "largest_move_of_the_host_A": 0.11, "guest_Bader_charge_e": 1.12, "segregation_energy_eV": -0.68}}, {"form": "in place of Ir, 3.0 Å from the plane", "such_places_per_nm2": 3.19, "r²SCAN": {"site_without_the_guest": {"neighbours": "11 Ir at a mean 2.68 Å", "Voronoi_volume_A3": 14.2}, "guest_to_neighbours_A": {"Ir": [2.46, 2.55, 2.55, 2.62, 2.62, 2.65, 2.65, 2.75, 2.77, 2.77, 2.88]}, "guest_Voronoi_volume_A3": 13.8, "largest_move_of_the_host_A": 0.12, "guest_Bader_charge_e": 1.16, "segregation_energy_eV": -0.67}}, {"form": "in place of Ir, 1.6 Å from the plane", "such_places_per_nm2": 3.19, "r²SCAN": {"site_without_the_guest": {"neighbours": "11 Ir at a mean 2.68 Å", "Voronoi_volume_A3": 14.3}, "guest_to_neighbours_A": {"Ir": [2.52, 2.52, 2.54, 2.54, 2.64, 2.64, 2.67, 2.8, 2.8, 2.8, 2.8]}, "guest_Voronoi_volume_A3": 13.8, "largest_move_of_the_host_A": 0.12, "guest_Bader_charge_e": 1.06, "segregation_energy_eV": -0.55}}, {"form": "in place of Ir, 3.4 Å from the plane", "such_places_per_nm2": 3.19, "r²SCAN": {"site_without_the_guest": {"neighbours": "11 Ir at a mean 2.71 Å", "Voronoi_volume_A3": 14.7}, "guest_to_neighbours_A": {"Ir": [2.49, 2.53, 2.56, 2.7, 2.7, 2.72, 2.72, 2.73, 2.73, 2.85, 2.85]}, "guest_Voronoi_volume_A3": 14.2, "largest_move_of_the_host_A": 0.13, "guest_Bader_charge_e": 1.08, "segregation_energy_eV": -0.54}}, {"form": "in place of Ir, 0.5 Å from the plane", "such_places_per_nm2": 3.19, "r²SCAN": {"site_without_the_guest": {"neighbours": "11 Ir at a mean 2.71 Å", "Voronoi_volume_A3": 14.6}, "guest_to_neighbours_A": {"Ir": [2.44, 2.54, 2.54, 2.56, 2.56, 2.57, 2.75, 2.76, 2.91, 2.92]}, "guest_Voronoi_volume_A3": 14.1, "largest_move_of_the_host_A": 0.19, "guest_Bader_charge_e": 1.13, "segregation_energy_eV": -0.41}}, {"form": "in place of Ir, 2.2 Å from the plane (the roomiest site)", "such_places_per_nm2": 3.19, "r²SCAN": {"site_without_the_guest": {"neighbours": "11 Ir at a mean 2.76 Å", "Voronoi_volume_A3": 15.8}, "guest_to_neighbours_A": {"Ir": [2.62, 2.62, 2.63, 2.68, 2.69, 2.69, 2.71, 2.72, 2.86, 2.86, 3.07]}, "guest_Voronoi_volume_A3": 15.4, "largest_move_of_the_host_A": 0.12, "guest_Bader_charge_e": 0.96, "segregation_energy_eV": -0.27}}, {"form": "in place of Ir, 3.7 Å from the plane (the tightest site)", "such_places_per_nm2": 3.19, "r²SCAN": {"site_without_the_guest": {"neighbours": "12 Ir at a mean 2.71 Å", "Voronoi_volume_A3": 14.1}, "guest_to_neighbours_A": {"Ir": [2.5, 2.56, 2.56, 2.68, 2.68, 2.69, 2.74, 2.74, 2.78, 2.79, 2.85, 2.86]}, "guest_Voronoi_volume_A3": 13.8, "largest_move_of_the_host_A": 0.14, "guest_Bader_charge_e": 1.08, "segregation_energy_eV": 0.0}}], "lowest_form": {"segregation_energy_eV": {"r²SCAN": -0.89, "PBEsol": -0.89, "RPBE": -0.87}, "agreement": "The methods agree on the sign. In r²SCAN, PBEsol and RPBE the boundary binds the guest. They span 0.02 eV, or 2% of the largest."}, "cohesion": {"method": "The cell is parted at the weakest cut that was found for the clean boundary (others may be as weak) by 13 Å of vacuum, with a dipole correction, and relaxed. The change in the work of separation is the guest's energy on the faces less that in its lowest form at the boundary (Rice and Wang's measure), so a positive one strengthens it and a negative one embrittles it. This is ideal brittle parting, with no plasticity, and it matters only as far as the guest gathers there. r²SCAN relaxed 3 of the potential's forms on the faces.", "lab_check": "This sort passed its lab check, of the sign of a guest's effect on cohesion in metals. Most of those measurements are loose, and the size of the change is unchecked.", "doubts": ["Some of these results are doubtful; see the notes after them."], "with_the_guest_in_its_lowest_form_on_or_just_under_either_face": {"form": "added, 0.6 Å beneath the outermost plane of a face, though open to the vacuum", "r²SCAN": {"guest_to_neighbours_A": {"Ir": [2.36, 2.36, 2.42, 2.42]}, "largest_move_of_the_host_A": 0.08, "guest_Bader_charge_e": 1.1, "change_in_work_function_eV": -0.06, "segregation_energy_eV": -1.84}, "change_in_work_of_separation_eV_per_guest": {"r²SCAN": -0.95, "PBEsol": -0.91, "RPBE": -0.79}, "at_this_coverage": {"r²SCAN": {"J_m2": -0.12, "percent_of_the_clean_work": -2.5}}, "agreement": "The methods agree on the sign. In r²SCAN, PBEsol and RPBE it lowers the work of separation of the boundary. They span 0.16 eV, or 17% of the largest."}, "with_the_guest_left_where_that_cut_finds_it": {"form": "in place of Ir, in the outermost plane of a face", "r²SCAN": {"site_without_the_guest": {"neighbours": "8 Ir at a mean 2.71 Å"}, "guest_to_neighbours_A": {"Ir": [2.48, 2.48, 2.57, 2.57, 2.78, 2.78, 3.0, 3.0]}, "largest_move_of_the_host_A": 0.06, "guest_Bader_charge_e": 0.71, "change_in_work_function_eV": -0.09, "segregation_energy_eV": -1.24}, "change_in_work_of_separation_eV_per_guest": {"r²SCAN": -0.36, "PBEsol": -0.38, "RPBE": -0.27}, "at_this_coverage": {"r²SCAN": {"J_m2": -0.05, "percent_of_the_clean_work": -1.0}}, "agreement": "The methods agree on the sign. In r²SCAN, PBEsol and RPBE it lowers the work of this parting, which isn't the easiest. They span 0.11 eV, or 29% of the largest."}, "notes_on_the_results": {"doubts": ["The parted cell's thin grains or its second boundary changed as it relaxed. "]}}, "structure": {"about": "The lowest form at the boundary, relaxed in r²SCAN, in Å, from the guest outwards. The boundary is normal to z.", "cell": [[10.875, 0.0, 0.0], [5.438, 11.535, 0.0], [0.0, 0.0, 23.283]], "atoms": "Si 0.00 0.00 0.00; Ir -1.37 -1.98 0.36; Ir 1.37 -1.98 0.37; Ir 1.33 0.97 -1.90; Ir -1.33 0.97 -1.90; Ir 1.32 0.14 2.20; Ir -1.32 0.14 2.21; Ir 2.81 0.30 0.11; Ir -2.82 0.31 0.11; Ir 0.00 3.14 -0.84; Ir -1.36 2.65 1.31; Ir 1.36 2.65 1.31; Ir 1.36 -1.67 -2.57; Ir -1.35 -1.67 -2.57; Ir 0.00 -3.61 -1.26; Ir 0.00 0.21 -4.08; Ir 0.00 2.04 3.54; Ir 1.36 -2.43 2.99; Ir -1.36 -2.43 2.99; Ir 2.72 3.12 -0.85; Ir -2.72 3.12 -0.85; Ir 0.00 2.81 -3.37; Ir 0.00 -4.20 1.40; Ir 0.00 -0.55 4.45; Ir -4.07 -2.00 0.38; Ir 4.07 -2.00 0.38; Ir 4.08 1.00 -2.01; Ir -4.08 1.00 -2.01; Ir -2.72 -3.61 -1.25; Ir 2.72 -3.61 -1.25; Ir 4.07 0.13 2.34; Ir -4.08 0.13 2.34; Ir 2.71 2.04 3.55; Ir -2.71 2.04 3.55; Ir 2.71 0.21 -4.10; Ir -2.71 0.21 -4.10; Ir 4.07 2.57 1.31; Ir -4.08 2.57 1.31; Ir -4.08 -1.65 -2.58; Ir 4.08 -1.65 -2.58; Ir 2.71 2.83 -3.39; Ir -2.72 2.83 -3.39; Ir 2.71 -0.56 4.47; Ir -2.71 -0.56 4.47; Ir 0.00 4.64 2.50; Ir 2.73 -4.27 1.46; Ir -2.73 -4.27 1.46; Ir 0.00 -2.31 -4.88; Ir 1.36 5.25 0.17; Ir -1.36 5.25 0.16; Ir 5.44 0.29 0.12; Ir 4.07 -2.44 2.99; Ir -4.08 -2.44 2.99; Ir 1.36 -4.24 -3.51; Ir -1.36 -4.24 -3.51; Ir 0.00 5.39 -2.21; Ir 2.73 4.64 2.50; Ir -2.73 4.64 2.50; Ir 2.72 -2.30 -4.89; Ir -2.72 -2.30 -4.89; Ir 0.00 -3.08 5.23; Ir 1.35 2.15 -5.56; Ir -1.36 2.15 -5.56; Ir 1.36 1.37 5.80; Ir -1.36 1.37 5.81; Ir 5.44 3.12 -0.85; Ir 1.36 3.97 4.81; Ir -1.36 3.97 4.81; Ir 1.36 -4.99 3.78; Ir -1.36 -4.99 3.78; Ir 2.72 5.37 -2.22; Ir -2.72 5.37 -2.22; Ir -1.36 -0.37 -6.39; Ir 1.36 -0.37 -6.39; Ir -5.44 -3.59 -1.26; Ir 2.71 -3.08 5.23; Ir -2.71 -3.08 5.23; Ir 4.08 5.26 0.16; Ir 1.35 4.77 -4.54; Ir -1.35 4.77 -4.54; Ir 5.44 2.04 3.56; Ir 5.44 0.21 -4.12; Ir -4.08 -4.23 -3.51; Ir 1.35 -1.16 6.73; Ir -1.35 -1.16 6.73; Ir 5.44 2.84 -3.40; Ir -5.44 -4.23 1.42; Ir -5.44 -0.57 4.50; Ir 4.07 2.15 -5.56; Ir -4.08 2.15 -5.56; Ir 4.07 1.37 5.81; Ir -4.08 1.37 5.81; Ir 4.07 3.97 4.81; Ir -4.08 -4.99 3.80; Ir 5.44 4.62 2.48; Ir 0.00 -4.84 -5.82; Ir 4.07 -0.37 -6.39; Ir -4.07 -0.37 -6.39; Ir -5.44 -2.30 -4.89; Ir 4.07 4.77 -4.54; Ir 0.00 3.29 7.09; Ir 1.36 -2.89 -7.14; Ir -1.36 -2.89 -7.14; Ir 4.07 -1.16 6.73; Ir -4.07 -1.16 6.73; Ir 5.44 5.38 -2.21; Ir 0.00 4.10 -6.82; Ir 0.00 1.53 -7.84; Ir 2.72 -4.83 -5.82; Ir -2.72 -4.83 -5.82; Ir -5.44 -3.09 5.23; Ir 0.00 0.76 8.12; Ir 0.00 -5.62 6.06; Ir 2.72 3.29 7.09; Ir -2.72 3.29 7.09; Ir 2.71 4.10 -6.83; Ir -2.72 4.10 -6.83; Ir 2.72 1.53 -7.84; Ir -2.72 1.53 -7.84; Ir 1.36 -3.68 7.51; Ir -1.36 -3.68 7.51; Ir 6.79 5.25 0.17; Ir 2.71 0.76 8.12; Ir -2.72 0.76 8.12; Ir 0.00 -1.02 -8.64; Ir 2.72 -5.62 6.07; Ir -2.72 -5.62 6.07; Ir -4.08 -2.89 -7.14; Ir -6.80 -4.23 -3.51; Ir 2.71 -1.02 -8.64; Ir -2.72 -1.02 -8.64; Ir 6.80 3.97 4.81; Ir 0.00 -1.83 9.05; Ir -6.80 -4.99 3.80; Ir -4.08 -3.68 7.51; Ir -5.44 -4.83 -5.82; Ir 6.80 4.77 -4.54; Ir 5.44 3.29 7.09; Ir 2.71 -1.82 9.04; Ir -2.72 -1.82 9.04; Ir 5.44 4.10 -6.83; Ir 5.44 1.54 -7.84; Ir 5.43 0.76 8.12; Ir 1.36 5.22 8.25; Ir -1.36 5.23 8.25; Ir -1.36 -5.51 -8.07; Ir 1.36 -5.51 -8.07; Ir 1.36 3.45 -9.15; Ir -1.36 3.45 -9.15; Ir -5.44 -5.62 6.08; Ir 1.36 2.67 9.44; Ir -1.36 2.67 9.44; Ir 0.00 -3.58 -9.31; Ir -5.44 -1.01 -8.64; Ir -6.80 -2.89 -7.14; Ir 2.72 -3.57 -9.31; Ir -2.72 -3.57 -9.31; Ir 1.36 0.77 -10.25; Ir -1.36 0.77 -10.25; Ir 1.36 0.09 10.38; Ir -1.36 0.09 10.38; Ir 4.08 5.23 8.25; Ir -4.08 -5.50 -8.07; Ir 4.08 3.45 -9.15; Ir 0.00 -4.46 9.63; Ir 4.08 2.67 9.44; Ir -4.08 2.67 9.44; Ir -5.44 -1.82 9.02; Ir -6.80 -3.68 7.51; Ir 2.72 -4.46 9.63; Ir -2.72 -4.46 9.63; Ir 4.08 0.77 -10.25; Ir -4.08 0.77 -10.25; Ir 4.08 0.09 10.38; Ir -4.08 0.09 10.38; Ir 0.00 -1.50 -11.25; Ir -5.44 -3.57 -9.31; Ir 2.72 -1.50 -11.25; Ir -2.72 -1.50 -11.25; Ir 0.00 5.50 -10.33; Ir 0.00 2.84 -11.46; Ir 6.79 5.23 8.25; Ir -6.80 -5.50 -8.07; Ir 6.80 3.45 -9.15; Ir -5.44 -4.46 9.63; Ir 1.36 4.96 10.80; Ir -1.36 4.96 10.80; Ir 2.72 5.50 -10.33; Ir -2.72 5.50 -10.33; Ir 2.72 2.84 -11.46; Ir -2.72 2.84 -11.46; Ir 1.36 -3.81 -11.52; Ir -1.36 -3.81 -11.52; Ir 4.08 4.96 10.80; Ir -5.44 -1.50 -11.25; Ir -4.08 -3.81 -11.52; Ir 5.43 5.50 -10.33; Ir 5.44 2.84 -11.46; Ir 6.80 4.96 10.80; Ir -6.80 -3.81 -11.52"}, "run_times": ["relaxations with the learned potential PET-MAD, which propose the guest's sites, 3 runs (108 to 200 atoms): 82 to 446 s each on 16 vCPUs (AMD EPYC).", "r²SCAN relaxation, 3 runs (108 to 109 atoms): 135 to 158 s each on 8 vCPUs (AMD EPYC).", "r²SCAN single point, with a search for lower electronic states, in the DFT code, 2 runs (108 atoms): 302 s each on 16 vCPUs (AMD EPYC).", "PBEsol stresses of the perfect crystal, for its lattice, in the DFT code (1 atoms): 5 s on 16 vCPUs (AMD EPYC).", "PBEsol single point, with a search for lower electronic states, in the DFT code, 2 runs (108 atoms): 121 to 139 s each on 8 vCPUs (AMD EPYC).", "RPBE stresses of the perfect crystal, for its lattice, in the DFT code (1 atoms): 5 s on 16 vCPUs (AMD EPYC).", "RPBE single point, with a search for lower electronic states, in the DFT code, 2 runs (108 atoms): 145 to 169 s each on 8 vCPUs (AMD EPYC).", "r²SCAN relaxation, 2 runs (200 atoms): 14 to 30 s each on one H200.", "r²SCAN relaxation, 10 runs (200 to 201 atoms): 377 to 1,521 s each on 16 vCPUs (AMD EPYC, AMD EPYC 9755, Intel Xeon 6975P-C).", "r²SCAN single point, with a search for lower electronic states, in the DFT code, 2 runs (200 atoms): 70 to 125 s each on one H200.", "r²SCAN single point, with a search for lower electronic states, in the DFT code, 8 runs (200 atoms): 1,021 to 3,793 s each on 32 vCPUs (AMD EPYC, Intel Xeon).", "PBEsol single point, with a search for lower electronic states, in the DFT code, 3 runs (200 to 201 atoms): 28 to 51 s each on one H100.", "PBEsol single point, with a search for lower electronic states, in the DFT code, 2 runs (200 atoms): 32 to 39 s each on one H200.", "RPBE single point, with a search for lower electronic states, in the DFT code, 3 runs (200 to 201 atoms): 33 to 47 s each on one H100.", "RPBE single point, with a search for lower electronic states, in the DFT code, 2 runs (200 atoms): 35 to 47 s each on one H200.", "r²SCAN relaxation, 4 runs (200 to 201 atoms): 30 to 38 s each on one H100.", "r²SCAN single point, with a search for lower electronic states, in the DFT code, 2 runs (200 to 201 atoms): 144 to 156 s each on one H100."]}